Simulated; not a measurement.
{"series": "O replaced by 2 F, on bare rutile GeO₂(110)", "what_changes": "the coverage", "about": "These values are gathered from the members' own records, and the series may have further members that aren't given here. A pair of members is compared in the methods that have both. The methods disagree on it if two put it in opposite orders, each by more than any stated margin, and it's otherwise too close to tell if one is within that margin. Signs are counted likewise. A percentage is null where the mean size is within the margin. Agreement between methods doesn't show that they're right.", "quantities": [{"quantity": "the mean energy of O(surface) + 2 HF(g) → 2 F(surface) + H₂O(g), in eV", "methods_and_checks": ["r²SCAN+rVV10, on the lowest structures that a search on learned potentials and DFT's relaxations found. A mean or a change counts from the starting surface. RPBE, rev-vdW-DF2 and HSE06 are single points on the r²SCAN+rVV10 structures and lattice, and of those only rev-vdW-DF2 has dispersion. The cell keeps the untreated lattice, so a modified layer can be strained. Energies have no zero-point, thermal or spin–orbit terms, and none is a barrier. These values haven't been checked against measurements."], "members": [{"member": "0.9 per nm², or 1/6 for each (1×1) cell of the unreconstructed face", "note": "The added atoms lie on the surface, and break none of its back bonds.", "r²SCAN+rVV10": -1.68, "RPBE": -1.01, "rev-vdW-DF2": -1.34, "HSE06": -1.38}, {"member": "1.9 per nm², or 1/3 for each (1×1) cell of the unreconstructed face", "note": "The added atoms lie on the surface, and break none of its back bonds.", "r²SCAN+rVV10": -1.69, "RPBE": -1.01, "rev-vdW-DF2": -1.34, "HSE06": -1.39}, {"member": "2.8 per nm², or 1/2 for each (1×1) cell of the unreconstructed face", "note": "The added atoms lie on the surface, and break none of its back bonds.", "r²SCAN+rVV10": -1.6, "RPBE": -0.93, "rev-vdW-DF2": -1.26, "HSE06": -1.3}, {"member": "3.7 per nm², or 2/3 for each (1×1) cell of the unreconstructed face", "note": "The added atoms lie on the surface, and break none of its back bonds.", "r²SCAN+rVV10": -1.46, "RPBE": -0.77, "rev-vdW-DF2": -1.12, "HSE06": -1.15}, {"member": "5.6 per nm², or 1 for each (1×1) cell of the unreconstructed face", "note": "The added atoms lie on the surface, and break none of its back bonds.", "r²SCAN+rVV10": -1.29, "RPBE": -0.58, "rev-vdW-DF2": -0.95, "HSE06": -0.96}, {"member": "8.4 per nm², or 3/2 for each (1×1) cell of the unreconstructed face", "note": "Back bonds broken in the cell, besides those of the atoms that were exchanged: 0. Added atoms that lie beneath a neighbour: 2. Atoms other than H, N, O, S and halogens that lie over 1.2 Å from the starting places that they best match: 1 Ge (up to 6.7 Å; 1 lifted by over 1.5 Å, and at most 2.8). New bonds among the surface's own atoms: 1 Ge–O.", "r²SCAN+rVV10": -1.06, "RPBE": -0.56, "rev-vdW-DF2": -0.79, "HSE06": -0.8}], "agreement": {"margin": 0.03, "all methods": {"on_each_member's_sign": {"agree": 6, "disagree": 0}, "on_each_pair's_order": {"agree": 13, "disagree": 0, "too_close_to_tell": 2}}, "RPBE against r²SCAN+rVV10": {"on_each_member's_sign": {"agree": 6, "disagree": 0}, "on_each_pair's_order": {"agree": 13, "disagree": 0, "too_close_to_tell": 2}, "mean_difference": 0.653, "mean_absolute_difference_as_percent_of_the_mean_size": 44.6, "mean_absolute_difference_in_changes_between_members_as_percent_of_their_mean_size": 25.1}, "rev-vdW-DF2 against r²SCAN+rVV10": {"on_each_member's_sign": {"agree": 6, "disagree": 0}, "on_each_pair's_order": {"agree": 14, "disagree": 0, "too_close_to_tell": 1}, "mean_difference": 0.33, "mean_absolute_difference_as_percent_of_the_mean_size": 22.6, "mean_absolute_difference_in_changes_between_members_as_percent_of_their_mean_size": 9.0}, "HSE06 against r²SCAN+rVV10": {"on_each_member's_sign": {"agree": 6, "disagree": 0}, "on_each_pair's_order": {"agree": 14, "disagree": 0, "too_close_to_tell": 1}, "mean_difference": 0.3, "mean_absolute_difference_as_percent_of_the_mean_size": 20.5, "mean_absolute_difference_in_changes_between_members_as_percent_of_their_mean_size": 8.5}}}, {"quantity": "the rise of the vacuum level over the slab's inside, in eV", "methods_and_checks": [{"for": ["0.9 per nm², or 1/6 for each (1×1) cell of the unreconstructed face", "1.9 per nm², or 1/3 for each (1×1) cell of the unreconstructed face", "2.8 per nm², or 1/2 for each (1×1) cell of the unreconstructed face", "3.7 per nm², or 2/3 for each (1×1) cell of the unreconstructed face", "5.6 per nm², or 1 for each (1×1) cell of the unreconstructed face"], "about": "r²SCAN+rVV10, on the lowest structures that a search on learned potentials and DFT's relaxations found. A mean or a change counts from the starting surface. RPBE, rev-vdW-DF2 and HSE06 are single points on the r²SCAN+rVV10 structures and lattice, and of those only rev-vdW-DF2 has dispersion. The cell keeps the untreated lattice, so a modified layer can be strained. Energies have no zero-point, thermal or spin–orbit terms, and none is a barrier. These values haven't been checked against measurements."}, {"for": ["8.4 per nm², or 3/2 for each (1×1) cell of the unreconstructed face"], "about": "r²SCAN+rVV10, on the lowest structures that a search on learned potentials and DFT's relaxations found. A mean or a change counts from the starting surface. RPBE, rev-vdW-DF2 and HSE06 are single points on the r²SCAN+rVV10 structures and lattice, and of those only rev-vdW-DF2 has dispersion. The cell keeps the untreated lattice, so a modified layer can be strained. Energies have no zero-point, thermal or spin–orbit terms, and none is a barrier. These values haven't been checked against measurements. A rebuilt layer's shift of levels depends on the structure that its search ended in, which all the methods share. In 76 such layers a second search moved it by a mean 22% (0.24 eV) in r²SCAN+rVV10, and by up to 2 eV, with a change of sign. It moved 78 plain overlayers' shifts by a mean 4%, and seven of those by 0.05 to 0.5 eV."}], "members": [{"member": "0.9 per nm², or 1/6 for each (1×1) cell of the unreconstructed face", "r²SCAN+rVV10": 0.24, "RPBE": 0.24, "rev-vdW-DF2": 0.23, "HSE06": 0.25}, {"member": "1.9 per nm², or 1/3 for each (1×1) cell of the unreconstructed face", "r²SCAN+rVV10": 0.5, "RPBE": 0.51, "rev-vdW-DF2": 0.5, "HSE06": 0.52}, {"member": "2.8 per nm², or 1/2 for each (1×1) cell of the unreconstructed face", "r²SCAN+rVV10": 0.71, "RPBE": 0.73, "rev-vdW-DF2": 0.71, "HSE06": 0.75}, {"member": "3.7 per nm², or 2/3 for each (1×1) cell of the unreconstructed face", "r²SCAN+rVV10": 0.96, "RPBE": 0.98, "rev-vdW-DF2": 0.95, "HSE06": 1.01}, {"member": "5.6 per nm², or 1 for each (1×1) cell of the unreconstructed face", "r²SCAN+rVV10": 1.34, "RPBE": 1.36, "rev-vdW-DF2": 1.32, "HSE06": 1.42}, {"member": "8.4 per nm², or 3/2 for each (1×1) cell of the unreconstructed face", "r²SCAN+rVV10": 1.34, "RPBE": 1.34, "rev-vdW-DF2": 1.29, "HSE06": 1.44}], "agreement": {"margin": 0.03, "all methods": {"on_each_member's_sign": {"agree": 6, "disagree": 0}, "on_each_pair's_order": {"agree": 14, "disagree": 0, "too_close_to_tell": 1}}, "RPBE against r²SCAN+rVV10": {"on_each_member's_sign": {"agree": 6, "disagree": 0}, "on_each_pair's_order": {"agree": 14, "disagree": 0, "too_close_to_tell": 1}, "mean_difference": 0.0117, "mean_absolute_difference_as_percent_of_the_mean_size": 1.4, "mean_absolute_difference_in_changes_between_members_as_percent_of_their_mean_size": 2.1}, "rev-vdW-DF2 against r²SCAN+rVV10": {"on_each_member's_sign": {"agree": 6, "disagree": 0}, "on_each_pair's_order": {"agree": 14, "disagree": 0, "too_close_to_tell": 1}, "mean_difference": -0.015, "mean_absolute_difference_as_percent_of_the_mean_size": 1.8, "mean_absolute_difference_in_changes_between_members_as_percent_of_their_mean_size": 3.7}, "HSE06 against r²SCAN+rVV10": {"on_each_member's_sign": {"agree": 6, "disagree": 0}, "on_each_pair's_order": {"agree": 14, "disagree": 0, "too_close_to_tell": 1}, "mean_difference": 0.05, "mean_absolute_difference_as_percent_of_the_mean_size": 5.9, "mean_absolute_difference_in_changes_between_members_as_percent_of_their_mean_size": 7.7}}}, {"quantity": "the energy to take off GeF₄(g), in eV", "methods_and_checks": ["r²SCAN+rVV10. Each value is one local removal from the lowest structure that a search found, with ligands from within 5 Å. What stays behind was only relaxed, so a value is an upper bound, and can jump by several eV between members with the atom that was within reach and how well its hole heals. All the methods share those structures, so their agreement doesn't make such a jump a trend in etching. None has been checked against a measurement. RPBE, rev-vdW-DF2 and HSE06 are single points on the r²SCAN+rVV10 structures and lattice, and of those only rev-vdW-DF2 has dispersion. The cell keeps the untreated lattice, so a modified layer can be strained. Energies have no zero-point, thermal or spin–orbit terms, and none is a barrier."], "members": [{"member": "2.8 per nm², or 1/2 for each (1×1) cell of the unreconstructed face", "note": "Bonds cut: 5 Ge–O and 5 Ge–F. It had 1 of its 4 ligands, and took 3 from other atoms.", "r²SCAN+rVV10": 4.47, "RPBE": 1.53, "rev-vdW-DF2": 3.48, "HSE06": 3.23}, {"member": "3.7 per nm², or 2/3 for each (1×1) cell of the unreconstructed face", "note": "Bonds cut: 5 Ge–O and 5 Ge–F. It had 1 of its 4 ligands, and took 3 from other atoms.", "r²SCAN+rVV10": 4.03, "RPBE": 0.87, "rev-vdW-DF2": 2.96, "HSE06": 2.75}, {"member": "5.6 per nm², or 1 for each (1×1) cell of the unreconstructed face", "note": "Bonds cut: 4 Ge–O and 4 Ge–F. It had 2 of its 4 ligands, and took 2 from other atoms.", "r²SCAN+rVV10": 4.51, "RPBE": 1.15, "rev-vdW-DF2": 3.33, "HSE06": 3.18}, {"member": "8.4 per nm², or 3/2 for each (1×1) cell of the unreconstructed face", "note": "Bonds cut: 1 Ge–O and 1 Ge–F. It had 3 of its 4 ligands, and took 1 from other atoms.", "r²SCAN+rVV10": 1.28, "RPBE": -0.13, "rev-vdW-DF2": 0.86, "HSE06": 0.57}], "agreement": {"margin": 0.03, "all methods": {"on_each_member's_sign": {"agree": 3, "disagree": 1}, "on_each_pair's_order": {"agree": 5, "disagree": 1}}, "RPBE against r²SCAN+rVV10": {"on_each_member's_sign": {"agree": 3, "disagree": 1}, "on_each_pair's_order": {"agree": 5, "disagree": 1}, "mean_difference": -2.72, "mean_absolute_difference_as_percent_of_the_mean_size": 76.1, "mean_absolute_difference_in_changes_between_members_as_percent_of_their_mean_size": 59.9}, "rev-vdW-DF2 against r²SCAN+rVV10": {"on_each_member's_sign": {"agree": 4, "disagree": 0}, "on_each_pair's_order": {"agree": 5, "disagree": 1}, "mean_difference": -0.915, "mean_absolute_difference_as_percent_of_the_mean_size": 25.6, "mean_absolute_difference_in_changes_between_members_as_percent_of_their_mean_size": 23.3}, "HSE06 against r²SCAN+rVV10": {"on_each_member's_sign": {"agree": 4, "disagree": 0}, "on_each_pair's_order": {"agree": 5, "disagree": 1}, "mean_difference": -1.14, "mean_absolute_difference_as_percent_of_the_mean_size": 31.9, "mean_absolute_difference_in_changes_between_members_as_percent_of_their_mean_size": 18.8}}}]}